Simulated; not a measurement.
{"series": "Thermal ALD from TiF4 and AlI3 and then H2", "what_changes": "the film or its face", "about": "These values are gathered from the members' own records, and the series may have further members that aren't given here. A pair of members is compared in the methods that have both. The methods disagree on it if two put it in opposite orders, each by more than any stated margin, and it's otherwise too close to tell if one is within that margin. Signs are counted likewise. A percentage is null where the mean size is within the margin. Agreement between methods doesn't show that they're right.", "quantities": [{"quantity": "the width of the film's window of self-limited growth up to 400 °C, in K (25 for each temperature in it)", "methods_and_checks": ["Our own mean-field simulations of thermal ALD on one face of the film, every 25 °C from 50 to 650 °C, with rate constants from plane-wave DFT: rev-vdW-DF2's structures and vibrations, and each functional's single points. Doses are 10 Pa of the precursor for 2 s and 100 Pa of each co-reactant for 10 s. optB88-vdW is close kin to rev-vdW-DF2, and RPBE has no dispersion, which can give a molecule a false barrier to landing. The model has only the film's own surface and buries free carbon only where a quantity says so, so it can miss the decomposition that ends a real window. It assumes that by-products never return, so that an uphill cycle can run, that a dose of Si or B limits itself, and that just one layer of a compound film can react in a cycle, and mixes freely. It also assumes that H and a co-reactant's own species don't crowd the precursor's, though in DFT's layers they do. Many windows rest on that, so a note gives rev-vdW-DF2's value with shared crowding where it differs. Each cycle has its own list of steps, whose choice can change a carbon-bearing precursor's growth hundreds of times, and decide whether there is any. A full layer can jam, since a step's products need their whole size in it, which can give a false lack of growth. Growth can be very sensitive to those sizes: making one residue 7% smaller cut one cycle's a hundredfold, and giving fragments that differ only in H their own sizes, in place of one, moved some onsets by over 200 K, in several functionals alike. Growth counts as the film's where it's near its composition, the precursor doesn't go on depositing with its residues, and no one foreign solid stays favoured, with over one atom a nm² of its foreign elements on the face, through all the doses (in unlimited growth, the precursor's) of the last cycle, or of most of the last ones where they swing. One usually is after some dose, so a real film may be impure. Growth doesn't count as self-limited where a longer dose of the precursor, or of a co-reactant with Al or Zn, was found to raise the deposit steeply, to several layers. All four functionals put every checked deposition from a halide, a carbonyl or RuO4 too far uphill, by about half of its enthalpy's mean size, so a lack of growth, or etching, may be false even where they agree. This model missed our pass mark against published processes (70% of each outcome right, and temperatures within 50 K, better than guessing their median and 75% in order). So did an earlier version, whose cases guided its changes. It ran at its own doses, on flat faces, and is fitted to no case, but wasn't built blind to any. Growth counted, self-limited or not, at any temperature that the paper tried, unless one foreign solid stayed favoured. The figures are rev-vdW-DF2's. Its new cases are too few for a pass. Of 6 processes that grew the metal, it grew it in 3, but all of those are just old cases with one more dose. In 6 that grew an oxide or a nitride, it grew no metal, but nothing else either. For 7 precursors, its temperatures of decomposition were a mean 219 K from the published ones (42% of the absolute temperature; +162 K with its sign), or 120 K (23%; +40 K) if their carbon can become graphite, against 85 K for guessing their median. Many of the published ones are only upper bounds, and one is disputed. On the old cases, which are no test of the changes, it grew the metal in 19 of the 24 that did (RPBE in 4, and rev-vdW-DF2 in 2 if every adsorbate crowds every other), and wrongly in 3 of the 11 that didn't. It was off by 78 K (16%; +58 K) in 18 lowest reported temperatures of growth, against 47 K for guessing, and by 267 K (50%; +255 K) in 8 of decomposition, or 126 K (24%; +37 K) with graphite, against 86 K. Temperatures outside 50 to 650 °C count as those ends, and without graphite 9 of the 15 precursors didn't decompose below 650 °C. Most of the processes that grew the metal burn the ligands of Ru, Rh or Ir, and none confirms the model's growth from a chloride, or of a silicide or an aluminide. The model also missed our pass mark on published processes for Co, Cu, Ni, Pt, W and four nitrides, with no silicide or aluminide among them. They were listed beforehand, but the model was then changed after runs on closely related cycles, and a few weren't calculated. In rev-vdW-DF2 it grew the metal in 13 of 15 that did (7 if every adsorbate crowds every other, and 4 in RPBE), though two of those were only a Cu precursor's own decomposition. The count stayed at 13 until more of nitrogen's steps were added, which made it 14, but that came after these results had been seen, so the gain is no test. It grew the metal in just 2 of 12 more that had been set aside as poorer tests. It grew a conducting nitride in 2 of 10 that did, and only from 450 °C. Of 28 that gave an oxide, another nitride or nothing, it wrongly grew the conductor in 11 (4 with that crowding), and nothing in 14. With O₂ or O₃ as the only co-reactant, all 12 processes of Co, Cu, Ni and W really gave oxides, but it gave the metal in 7. It was off by a mean 122 K (23% of the absolute temperature; +89 K with its sign) in 11 lowest reported temperatures of growth, most of all on the nitrides, against 79 K for guessing their median. In 11 temperatures of decomposition, many only bounds and none on Cu or Ni, it was off by 264 K (51%; +264 K), or 135 K (26%; +84 K) with graphite, against 66 K. Those figures count as 650 °C the 2 that didn't grow below that, and the 7 that didn't decompose (1 with graphite)."], "members": [{"member": "Al₃Ti(110)", "note": "AlF or AlF2I or AlF3 or AlFI2 or TiF3 leaves as fast as its vapour pressure in the model allows at 125 and 275 to 450 °C in rev-vdW-DF2; 175 to 225 and 350 to 625 °C in r²SCAN+rVV10; 175 to 225 and 275 to 450 °C in optB88-vdW; 150 °C in RPBE. That rate is an upper bound, and the pressure can be several powers of ten off, so any etching, onset or end of growth there is unsure. In rev-vdW-DF2 at 200 and 325 to 400 °C a dose converts or removes nearly all of the main solid in the one layer within reach, so with a deeper reach it might go on.", "rev-vdW-DF2": 0.0, "r²SCAN+rVV10": 0.0, "optB88-vdW": 0.0, "RPBE": 0.0}, {"member": "γ-TiAl(110)", "note": "AlF or AlF2I or AlF3 or AlFI2 or TiF3 leaves as fast as its vapour pressure in the model allows at 125 and 275 to 450 °C in rev-vdW-DF2; 175 to 200 and 350 to 625 °C in r²SCAN+rVV10; 175 to 225 and 275 to 475 °C in optB88-vdW; 75 °C in RPBE. That rate is an upper bound, and the pressure can be several powers of ten off, so any etching, onset or end of growth there is unsure. In rev-vdW-DF2 at 200 and 350 to 400 °C a dose converts or removes nearly all of the main solid in the one layer within reach, so with a deeper reach it might go on. Near or below the simulated amounts of I*, DFT's layers rebuild the face or react, so their saturation is unsure, and a real face may go on reacting.", "rev-vdW-DF2": 0.0, "r²SCAN+rVV10": 0.0, "optB88-vdW": 0.0, "RPBE": 0.0}], "agreement": {"margin": 25.0, "all methods but RPBE": {"on_each_member's_sign": {"agree": 0, "disagree": 0, "too_close_to_tell": 2}, "on_each_pair's_order": {"agree": 0, "disagree": 0, "too_close_to_tell": 1}}, "all methods": {"on_each_member's_sign": {"agree": 0, "disagree": 0, "too_close_to_tell": 2}, "on_each_pair's_order": {"agree": 0, "disagree": 0, "too_close_to_tell": 1}}, "r²SCAN+rVV10 against rev-vdW-DF2": {"on_each_member's_sign": {"agree": 0, "disagree": 0, "too_close_to_tell": 2}, "on_each_pair's_order": {"agree": 0, "disagree": 0, "too_close_to_tell": 1}, "mean_difference": 0.0, "mean_absolute_difference_as_percent_of_the_mean_size": null, "mean_absolute_difference_in_changes_between_members_as_percent_of_their_mean_size": null}, "optB88-vdW against rev-vdW-DF2": {"on_each_member's_sign": {"agree": 0, "disagree": 0, "too_close_to_tell": 2}, "on_each_pair's_order": {"agree": 0, "disagree": 0, "too_close_to_tell": 1}, "mean_difference": 0.0, "mean_absolute_difference_as_percent_of_the_mean_size": null, "mean_absolute_difference_in_changes_between_members_as_percent_of_their_mean_size": null}, "RPBE against rev-vdW-DF2": {"on_each_member's_sign": {"agree": 0, "disagree": 0, "too_close_to_tell": 2}, "on_each_pair's_order": {"agree": 0, "disagree": 0, "too_close_to_tell": 1}, "mean_difference": 0.0, "mean_absolute_difference_as_percent_of_the_mean_size": null, "mean_absolute_difference_in_changes_between_members_as_percent_of_their_mean_size": null}}}]}